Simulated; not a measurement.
{"formula": "Ca4Bi2Te", "space_group": "I-42d", "property": "band gap", "method": {"name": "HSE06, without phonons or spin–orbit coupling, but for the values that name the coupling", "program": "dft", "known_error": "In our tests on 56 compounds of Tl, Pb or Bi, HSE06 without spin–orbit coupling missed the measured gap by 0.5 eV on average, and was usually too wide."}, "notes": ["HSE06's band edges were sought on its k-mesh, at points where the ground state's bands lie at or near their edges, and where its own levels pointed to a narrower gap. So a place that symmetry doesn't fix is usually taken from those bands, and is only rough.", "The change that spin–orbit coupling makes to the gap is from HSE06 made self-consistent with it.", "In our tests on 16 gaps under 4 eV, HSE06 with the coupling was 0.2 eV narrower than measured on average, and it can be 1 eV narrower in an ionic crystal.", "Coordinates of k are in the reciprocal axes of the conventional cell."], "structure": {"cell": {"a": 9.551, "c": 9.551}, "sites": [["Ca", "16e", 0.0746, 0.1758, 0.3061], ["Bi", "8d", 0.369, 0.25, 0.125], ["Te", "4a", 0, 0, 0]], "relaxed_in": "r²SCAN+rVV10", "starting_structure": "a guess, made by putting other elements into another crystal's structure, and relaxing or resizing it with learned potentials"}, "values": {"band_gap_eV": 1.71, "gap_type": "indirect, but nearly direct", "valence_top_at": "Γ", "conduction_bottom_at": "near k = (0.73, 0.27, 0.2)", "least_direct_gap_eV": 1.74, "least_direct_gap_at": "Γ", "band_gap_with_spin_orbit_eV": 1.19, "gap_type_with_spin_orbit": "indirect", "least_direct_gap_with_spin_orbit_eV": 1.23}, "ground_state": {"method": "r²SCAN+rVV10", "program": "dft", "energy_above_hull_meV_per_atom": 0, "band_gap_eV": 1.45, "band_gap_with_spin_orbit_eV": 0.98, "magnetic_order": "none"}, "run_times": {"this_property": ["HSE06 single point with band energies, 2 runs (14 atoms): 29 s (2×2×2 k-mesh, bands at 2 k-points) and 54 s (32 k-points, bands at 1 k-point) on 16 vCPUs (AMD EPYC).", "HSE06+SOC single point with band energies (14 atoms, 2×2×2 k-mesh, bands at 2 k-points): 1.8 min on 32 vCPUs (AMD EPYC).", "Together these used 81 vCPU-minutes."]}}